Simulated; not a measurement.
{"reaction": "Ta(N(CH3)2)5 + CH3OH → Ta(N(CH3)2)4(CH3O) + HN(CH3)2", "what": "Protolysis in the gas: the CH3O of CH3OH takes the place of N(CH3)2 on Ta, and that leaves with its H.", "about": "One reaction of two uncharged molecules in the gas. The first is a precursor for atomic layer or chemical vapour deposition, a fragment of one or the product of its earlier exchanges, and the other a co-reactant, etchant, by-product or radical that it may meet. Such reactions run where doses overlap, and are only analogues of those on a surface. The reaction was listed by rule, so the same pair may react faster in another way, and its molecules may never have been made. Each is taken as a monomer, though some, such as BH3 and many of Al's, dimerise. Formulas show which atoms are joined, and no multiple bonds.", "method": {"program": "PySCF 2.15.1, in Gaussian basis sets with density fitting. Elements beyond Kr have scalar-relativistic core potentials, and lighter ones no relativity.", "search": "The learned potential OrbMol-v2 searched each molecule's shapes, conformers and spins. It sought the path from random guesses with the bonds half made, and by drawing the free molecules together, and followed each saddle down on both sides. Isomers of one complex are taken to interconvert freely.", "structures": "The lowest few forms of each molecule and the lowest path's saddles were relaxed in ωB97X-D3(BJ), in def2-TZVP with def2-SVP on C and H. So were that path's intermediates, and the reactants' complex and the deepest one where the potential binds them by over 34 kJ/mol, in one whole spin. That functional also gave the harmonic vibrations (by finite differences), the dipoles, the Mayer bond orders and the Hirshfeld charges, whose free atoms are spherical, spin-restricted Hartree–Fock ones.", "energies": "Single points on those structures in def2-TZVPD, with no counterpoise correction. ωB97M-V is the main method, and each molecule has the spin that is lowest in it. Open shells are unrestricted, and so is a singlet saddle, pair's complex or molecule with a partly filled d shell, where ωB97X-D3(BJ) finds that lower. Those states were tested for stability only in that functional, from which the others start. The d⁰ molecules of Cr, Ru and Os were tested too, unless a doubt says otherwise, but are taken as open shells only where all four functionals prefer that by 8 kJ/mol or more, since exact exchange favours it. Other singlet molecules are restricted and untested. r²SCAN has no exact exchange, and usually puts barriers too low. Spin–orbit coupling is left out, but for the levels of free O, OH and halogen atoms, which are from separate first-order PBE0 runs in our DFT code.", "thermal_terms": "Ideal gases at 1 bar, of rigid rotors with unscaled harmonic vibrations, each in one conformer. The entropy of modes under about 100 cm⁻¹ is damped by Grimme's formula. All the methods share these terms.", "rates": "Transition-state theory from the free reactants over each saddle, with Eckart's tunnelling. That is in series with their meeting, as hard spheres 5 Å across, and with the products' parting, by detailed balance with such a meeting (or for a single product, with its falling apart at kT/h). They're forward rates, in the limit of high pressure, with any complex in a steady state. An error of 10 kJ/mol changes one eightfold at 300 °C. The shared entropies' error can be tenfold too, and isn't in the spread."}, "known_errors": ["Against measurements on small molecules, ωB97M-V missed three of our five marks. Its reaction enthalpies are off by 7 kJ/mol on average (8%) in 27 cases with no transition metal, which passed, and by 20 (24%) in 14 with one, which missed. Its 16 rates of abstraction are off threefold on average, which passed. Its 12 other rates are off twentyfold, and their changes between like cases by 106%, which missed. The worst are its only two of transition metals: Ti(NMe2)4 with NH3 is ten million times too slow, for no known reason, and Fe(CO)4 with H2, which changes spin, 20,000 times too fast. Its 20 activation energies are off by 7 kJ/mol (42%), which missed. In that order CCSD(T), which lacks that Ti case, is off by 6%, 16%, elevenfold, eightfold and 21%. Four more cases have no calculated rate. Nearly all the rates are of silanes and germanes, and none is of Mo, W, Ru, Rh or Ir, nor of an exchange between centres, a silylation, an addition to an oxo or a transfer of O.", "In 47 random cases with a rate, most of them small, a separate search from other random starts gave one over ten times higher in 1 (2%), by 300,000 times, and over ten times lower in 2.", "DFT refines only the potential's lowest saddle for a stage, unless that fails. "], "molecules": {"Ta(N(CH3)2)5": {"spin": "singlet", "reacting_bonds": ["Ta–N 2.02 Å, order 1.10"], "charges_e": ["Ta +0.73"], "dipole_D": 0.64, "symmetry_number": 2}, "CH3OH": {"spin": "singlet", "reacting_bonds": ["H–O 0.96 Å, order 0.98"], "dipole_D": 1.78, "symmetry_number": 1}, "Ta(N(CH3)2)4(CH3O)": {"spin": "singlet", "reacting_bonds": ["Ta–O 1.97 Å, order 0.95"], "charges_e": ["Ta +0.75"], "dipole_D": 1.33, "symmetry_number": 1}, "HN(CH3)2": {"spin": "singlet", "reacting_bonds": ["H–N 1.01 Å, order 0.98"], "dipole_D": 1.07, "symmetry_number": 1}}, "reaction_enthalpy_at_298_K_kJ_mol": {"ωB97M-V": -62.7, "PW6B95-D3(BJ)": -56.8, "PBE0-D3(BJ)": -59.0, "r²SCAN-D4": -63.6, "range": "6.8 kJ/mol, 11% of their mean size", "signs": "agree"}, "of_which_zero_point_kJ_mol": 2.1, "reaction_entropy_at_298_K_J_mol_K": 28.9, "ωB97M-V_reaction_free_energy_at_1_bar_kJ_mol": {"100 °C": -73.0, "200 °C": -75.1, "300 °C": -77.0, "400 °C": -78.8}, "paths": [{"whole_spin": "singlet", "tries": 224, "path": "The lowest found. A lower one may exist.", "stages": [{"saddle_between": "the reactants' complex and the products' complex, by descents on the potential, whose saddle is like this one", "imaginary_mode_cm-1": "632i", "enthalpy_over_the_free_reactants_at_298_K_kJ_mol": {"ωB97M-V": -23.3, "PW6B95-D3(BJ)": -20.6, "PBE0-D3(BJ)": -17.2, "r²SCAN-D4": -26.6, "range": "9.4 kJ/mol, 43% of their mean size", "signs": "agree"}, "of_which_zero_point_kJ_mol": 2.6, "entropy_at_298_K_J_mol_K": -196.4, "parting": ["Ta–N 2.23 Å, order 0.64", "H–O 1.11 Å, order 0.60"], "forming": ["Ta–O 2.29 Å, order 0.46", "H–N 1.42 Å, order 0.29"], "charge_on_the_first_reactants_atoms_e": -0.02, "structure_Å": "Ta 0.00 0.00 0.00; C 1.14 -2.10 1.93; H 0.73 -3.12 2.03; H 0.58 -1.44 2.60; H 2.19 -2.14 2.27; N 1.05 -1.63 0.56; C 1.81 -2.49 -0.33; H 2.89 -2.45 -0.10; H 1.49 -3.55 -0.26; H 1.68 -2.18 -1.38; C 2.03 1.14 1.90; H 2.37 0.51 2.75; H 2.59 0.81 1.01; H 2.31 2.18 2.12; N 0.59 1.00 1.68; C -0.12 1.38 2.88; H 0.13 0.71 3.73; H -1.21 1.33 2.74; H 0.14 2.41 3.20; C -1.10 -0.46 -2.85; H -0.89 0.62 -2.84; H -0.53 -0.92 -3.68; H -2.17 -0.60 -3.09; N -0.75 -1.07 -1.57; C -1.09 -2.48 -1.59; H -0.56 -3.01 -2.41; H -2.18 -2.63 -1.76; H -0.83 -2.95 -0.64; C -1.77 2.67 0.36; H -1.63 3.26 -0.57; H -0.93 2.90 1.03; H -2.70 3.04 0.84; N -1.85 1.25 0.09; C -2.99 1.00 -0.80; H -3.11 -0.07 -0.99; H -2.88 1.51 -1.77; H -3.93 1.38 -0.34; C 1.86 0.58 -2.38; H 1.60 1.17 -3.28; H 1.60 -0.47 -2.58; H 2.96 0.65 -2.25; N 1.17 1.08 -1.21; C 1.47 2.49 -1.00; H 1.10 3.10 -1.84; H 2.56 2.65 -0.93; H 1.01 2.85 -0.07; C -2.46 -1.88 1.42; H -1.84 -2.78 1.54; H -3.17 -1.84 2.27; H -3.03 -1.97 0.49; O -1.63 -0.74 1.43; H -2.04 0.22 1.06"}], "lowest_complexes_found": [{"what": "the products' complex", "enthalpy_over_the_free_reactants_at_298_K_kJ_mol": {"ωB97M-V": -120.5, "PW6B95-D3(BJ)": -112.2, "PBE0-D3(BJ)": -106.0, "r²SCAN-D4": -113.7, "range": "14.5 kJ/mol, 13% of their mean size", "signs": "agree"}, "entropy_at_298_K_J_mol_K": -182.0, "parting": ["Ta–N 2.45 Å, order 0.32", "H–O 2.15 Å, order 0.00"], "forming": ["Ta–O 1.99 Å, order 0.92", "H–N 1.02 Å, order 0.93"], "charge_on_the_first_reactants_atoms_e": 0.09}, {"what": "the reactants' complex", "enthalpy_over_the_free_reactants_at_298_K_kJ_mol": {"ωB97M-V": -36.5, "PW6B95-D3(BJ)": -34.1, "PBE0-D3(BJ)": -24.1, "r²SCAN-D4": -32.2, "range": "12.4 kJ/mol, 39% of their mean size", "signs": "agree"}, "entropy_at_298_K_J_mol_K": -176.5, "parting": ["Ta–N 2.07 Å, order 0.99", "H–O 0.96 Å, order 0.92"], "forming": ["Ta–O 2.43 Å, order 0.30", "H–N 2.47 Å, order 0.00"], "charge_on_the_first_reactants_atoms_e": -0.19}]}], "rates": {"°C": [100, 200, 300, 400], "log10_rate_constant_cm3_per_molecule_and_s": {"ωB97M-V": [-13.4, -13.8, -14.1, -14.2], "PW6B95-D3(BJ)": [-13.7, -14.1, -14.3, -14.4], "PBE0-D3(BJ)": [-14.2, -14.5, -14.6, -14.7], "r²SCAN-D4": [-12.9, -13.5, -13.8, -14.0], "range": [1.3, 1.0, 0.8, 0.7]}, "ωB97M-V_log10_chance_per_collision": [-4.0, -4.5, -4.8, -4.9], "ωB97M-V_limited_at_300_°C_by": "a saddle", "ωB97M-V_tunnelling_factor_at_the_highest_saddle": [1.0, 1.0, 1.0, 1.0]}, "doubts": ["Some of these results are doubtful; see the notes after them."], "notes_on_the_results": {"doubts": ["Its highest saddle lies below the free reactants in electronic energy, where transition-state theory overstates the rate. No barrier was sought on the way into the complex before it."]}, "run_times": ["search over shapes, conformers and spins, with the learned potential OrbMol-v2, 2 runs (42 to 46 atoms): 223 to 315 s each on 16 vCPUs (AMD EPYC, Intel Xeon).", "ωB97X-D3(BJ) relaxations and vibrations, and single points in four functionals, in PySCF, 2 runs (42 to 46 atoms): 6,998 to 8,512 s each on 32 vCPUs (AMD EPYC).", "search over shapes, conformers and spins, with the learned potential OrbMol-v2, 2 runs (6 to 10 atoms): 12 to 25 s each on 4 vCPUs (AMD EPYC).", "ωB97X-D3(BJ) relaxations and vibrations, and single points in four functionals, in PySCF, 2 runs (6 to 10 atoms): 31 to 95 s each on 4 vCPUs (AMD EPYC).", "search for a reaction's path, with the learned potential OrbMol-v2 (52 atoms): 5,103 s on 16 vCPUs (AMD EPYC).", "ωB97X-D3(BJ) saddle search and vibrations, and single points in four functionals, in PySCF (52 atoms): 13,217 s on 32 vCPUs (AMD EPYC).", "ωB97X-D3(BJ) relaxation of a complex, its vibrations, and single points in four functionals, in PySCF, 2 runs (52 atoms): 11,355 to 16,813 s each on 32 vCPUs (AMD EPYC).", "search for a reaction's path, with the learned potential OrbMol-v2 (52 atoms): 3,674 s on 32 vCPUs (AMD EPYC)."]}